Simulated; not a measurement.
{"series": "Adsorption of light diatomic gases on fluorinated β-Ga₂O₃(010), with 2.9 terminal F and 8.7 bridging F per nm²", "what_changes": "the molecule", "about": "These values are gathered from the members' own records, and the series may have further members that aren't given here. A pair of members is compared in the methods that have both. The methods disagree on it if two put it in opposite orders, each by more than any stated margin, and it's otherwise too close to tell if one is within that margin. Signs are counted likewise. A percentage is null where the mean size is within the margin. Agreement between methods doesn't show that they're right.", "quantities": [{"quantity": "adsorption energy, in eV", "methods_and_checks": ["Plane-wave PAW DFT, with one adsorbate in a periodic slab's cell. A learned potential proposed the poses, r²SCAN+rVV10 relaxed the best, and the other functionals took its lowest structure, which they relaxed again on metals and left as it was elsewhere, so another form may be lower in them. Each value is for the lowest structure found in which the adsorbate stays whole, counted from the clean slab and the free adsorbate, and is negative for binding. A member that reacted in every start, or in effect in its lowest structure, is missing. Reactions weren't searched for and no barrier was calculated, so a member with no remark on a lower product may be only metastable too. Members can also differ in their cell, as each one's coverage shows, and unlike surfaces in their slab's thickness and in how fully they're ended."], "members": [{"member": "H2", "note": "0.7 per nm²; H partly bonded to the surface's Ga at 2.11 Å; counted from a metastable form of the clean slab; its class is unchecked against measurements", "r²SCAN+rVV10": -0.27, "rev-vdW-DF2": -0.17, "RPBE-D3": -0.12, "HSE06-D3": -0.24, "ωB97M-V": -0.23}, {"member": "N2", "note": "0.7 per nm²; N bonded to the surface's Ga at 2.26 Å; counted from a metastable form of the clean slab; its class is unchecked against measurements", "r²SCAN+rVV10": -0.43, "rev-vdW-DF2": -0.3, "RPBE-D3": -0.18, "HSE06-D3": -0.34, "ωB97M-V": -0.37}, {"member": "CO", "note": "0.7 per nm²; C bonded to the surface's Ga at 2.16 Å; counted from a metastable form of the clean slab; its class is unchecked against measurements", "r²SCAN+rVV10": -0.84, "rev-vdW-DF2": -0.7, "RPBE-D3": -0.56, "HSE06-D3": -0.75, "ωB97M-V": -0.71}, {"member": "NO", "note": "0.7 per nm²; N bonded to the surface's Ga at 2.26 Å; counted from a metastable form of the clean slab; its class is unchecked against measurements", "r²SCAN+rVV10": -0.75, "rev-vdW-DF2": -0.65, "RPBE-D3": -0.5, "HSE06-D3": -0.56, "ωB97M-V": -0.6}, {"member": "O2", "note": "0.7 per nm²; O partly bonded to the surface's Ga at 2.53 Å; counted from a metastable form of the clean slab; its class is unchecked against measurements", "r²SCAN+rVV10": -0.31, "rev-vdW-DF2": -0.19, "RPBE-D3": -0.11, "HSE06-D3": -0.16, "ωB97M-V": -0.27}], "agreement": {"margin": 0.05, "all methods": {"on_each_member's_sign": {"agree": 5, "disagree": 0}, "on_each_pair's_order": {"agree": 8, "disagree": 0, "too_close_to_tell": 2}}, "rev-vdW-DF2 against r²SCAN+rVV10": {"on_each_member's_sign": {"agree": 5, "disagree": 0}, "on_each_pair's_order": {"agree": 8, "disagree": 0, "too_close_to_tell": 2}, "mean_difference": 0.118, "mean_absolute_difference_as_percent_of_the_mean_size": 22.7, "mean_absolute_difference_in_changes_between_members_as_percent_of_their_mean_size": 7.0}, "RPBE-D3 against r²SCAN+rVV10": {"on_each_member's_sign": {"agree": 5, "disagree": 0}, "on_each_pair's_order": {"agree": 9, "disagree": 0, "too_close_to_tell": 1}, "mean_difference": 0.226, "mean_absolute_difference_as_percent_of_the_mean_size": 43.5, "mean_absolute_difference_in_changes_between_members_as_percent_of_their_mean_size": 19.6}, "HSE06-D3 against r²SCAN+rVV10": {"on_each_member's_sign": {"agree": 5, "disagree": 0}, "on_each_pair's_order": {"agree": 9, "disagree": 0, "too_close_to_tell": 1}, "mean_difference": 0.11, "mean_absolute_difference_as_percent_of_the_mean_size": 21.2, "mean_absolute_difference_in_changes_between_members_as_percent_of_their_mean_size": 24.1}, "ωB97M-V against r²SCAN+rVV10": {"on_each_member's_sign": {"agree": 5, "disagree": 0}, "on_each_pair's_order": {"agree": 9, "disagree": 0, "too_close_to_tell": 1}, "mean_difference": 0.084, "mean_absolute_difference_as_percent_of_the_mean_size": 16.2, "mean_absolute_difference_in_changes_between_members_as_percent_of_their_mean_size": 19.6}}}]}